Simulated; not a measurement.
{"formula": "Bi3ScCr2O12", "space_group": "C2/c", "property": "elastic stiffness", "method": {"name": "r²SCAN, from the stresses under strains of about 1% with the atoms relaxed, at 0 K", "program": "dft", "known_error": "In our tests of r²SCAN on semiconductors and insulators without moments, the bulk modulus was typically 6% from the measured one (167 crystals), and the shear modulus 4%, mostly too high (57)."}, "notes": ["The constants are the independent ones, in Voigt's notation, with x along a and y in the plane of a and b.", "The first three moduli are a polycrystal's, as Hill's means of Reuss's and Voigt's bounds, and they give the sound speeds and the Debye temperature. The hydrostatic bulk modulus is a single crystal's, in the limit of zero pressure. The minimum conductivity is Cahill's estimate of what vibrations alone would carry in the same solid fully disordered, at high temperature, and isn't the crystal's.", "An elastically stable crystal can still have unstable vibrations.", "The values leave out spin–orbit coupling."], "values": {"bulk_modulus_GPa": 70.6, "shear_modulus_GPa": 34.5, "young_modulus_GPa": 89.1, "poisson_ratio": 0.29, "elastically_stable": true, "elastic_constants_GPa": {"C11": 154, "C12": 55.3, "C13": 54.0, "C22": 97.1, "C23": 43.5, "C33": 116, "C44": 32.9, "C55": 31.1, "C66": 44.1, "C15": -17.1, "C25": -4.7, "C35": -18.8, "C46": -4.5}, "density_g_per_cm3": 6.49, "hydrostatic_bulk_modulus_GPa": 66.4, "bulk_modulus_bounds_GPa": [66.4, 74.8], "shear_modulus_bounds_GPa": [33.1, 35.9], "universal_anisotropy_index": 0.54, "bulk_over_shear_modulus": 2.04, "young_moduli_along_x_y_z_GPa": [110, 70.5, 83.7], "linear_compressibilities_along_x_y_z_per_TPa": [2.82, 6.34, 5.9], "longitudinal_sound_speed_km_per_s": 4.24, "transverse_sound_speed_km_per_s": 2.31, "mean_sound_speed_km_per_s": 2.57, "debye_temperature_K": 320, "minimum_lattice_thermal_conductivity_W_per_m_K": 0.86}, "structure": {"cell": {"a": 16.437, "b": 11.748, "c": 5.263, "beta": 102.79}, "sites": [["Bi", "4e", 0, 0.1692, 0.25], ["Bi", "8f", 0.1596, 0.3827, 0.4313], ["Sc", "4e", 0, 0.5855, 0.25], ["Cr", "8f", 0.1688, 0.1304, 0.9409], ["O", "8f", 0.0473, 0.3002, 0.5215], ["O", "8f", 0.0854, 0.4756, 0.0881], ["O", "8f", 0.0962, 0.0475, 0.7942], ["O", "8f", 0.1245, 0.2178, 0.1318], ["O", "8f", 0.2056, 0.2022, 0.7254], ["O", "8f", 0.2527, 0.4416, 0.8796]], "relaxed_in": "r²SCAN", "starting_structure": "a guess, made by putting other elements into another crystal's structure, and relaxing or resizing it with learned potentials"}, "ground_state": {"method": "r²SCAN", "program": "dft", "energy_above_hull_meV_per_atom": 0, "magnetic_order": "none"}, "notes_on_the_results": {"notes": ["The remaining notes are on the crystal's structure and ground state.", "Without spin–orbit coupling, a wide gap in r²SCAN of an oxide of Bi is typically within about 10% of the measured edge of absorption."]}, "run_times": {"this_property": ["r²SCAN relaxation in a fixed cell for the elastic constants, 9 runs (36 atoms, 40 k-points): from 23 s (1 step) to 91 s (6 steps) on 16 vCPUs (Intel Xeon), summing to 10 min."]}}